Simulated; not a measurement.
{"formula": "PdTa3S6", "space_group": "P6_3/mcm", "property": "orbital make-up of the electronic states", "method": {"name": "r²SCAN, with Löwdin's projections of the states", "program": "our DFT code", "known_error": "In our tests on 61 crystals, our DFT code and VASP agreed within 0.05 eV on a centre and 1 point on a share nine times in ten, but another choice of orbitals often changes a share by 10 to 60% of itself, and typically moves a centre by 0.1 eV, or by 0.3 for an early metal's d and 0.7 for a metal's p."}, "notes": ["Our DFT code projects the states on free atoms' orbitals, made orthogonal by Löwdin's method, and our own script averages over energy, so counts and shares are approximate.", "A shell's centre is the mean energy of the middle 80% of its filled states, over all its element's atoms, and its marks are the means around their 10% and 90% points. Its count includes its share of the bonds, so a formally empty shell has one too.", "Energies are from the Fermi level, and states are counted down to −12 eV, or −17 for Ta 5d and S 3p. A shell may have gaps between its marks, so its centre is a mean and needn't be a level. Weight in a distant band can pull a mark far out, and the centre too.", "Densities of states are of both spins, and are converged to about 5%, except beside narrow peaks and in dips. Those at the Fermi level are averaged over about 0.1 eV, so beside a steep edge they take in its tail.", "The rest of the states lies in shells that aren't named, such as most elements' outer s, or in no orbital, as between the atoms. Most metals' empty p shells aren't projected on, so their neighbours' counts and shares take in part of that weight.", "These states are calculated without spin–orbit coupling, which would split Ta 5d."], "caution": "The crystal's structure or ground state is in some doubt; see the notes after the results.", "values": {"filled_shells": {"Pd 4d": {"electrons_per_atom": 9.0, "centre_eV": -3.08, "lower_mark_eV": -5.6, "upper_mark_eV": -1.1}, "Ta 5d": {"electrons_per_atom": 3.9, "centre_eV": null, "lower_mark_eV": null, "upper_mark_eV": -0.5}, "S 3p": {"electrons_per_atom": 4.4, "centre_eV": -4.22, "lower_mark_eV": -6.4, "upper_mark_eV": -1.8}}, "states_at_the_fermi_level_per_eV_per_atom": 0.6, "mean_states_per_eV_per_atom_in_ranges_from_the_fermi_level": {"−1.5 to 0 eV": 0.44, "−0.3 to 0 eV": 0.57, "0 to 0.3 eV": 0.53, "0 to 1.5 eV": 0.2}, "shares_at_the_fermi_level_percent": {"Ta 5d": 43, "S 3p": 28, "Pd 4d": 22, "the rest": 7}, "states_at_the_fermi_level_per_eV_per_atom_of_its_element": {"Pd 4d": 1.31, "Ta 5d": 0.86, "S 3p": 0.28}}, "structure": {"cell": {"a": 5.802, "c": 12.53}, "sites": [["Pd", "2b", 0, 0, 0], ["Ta", "2a", 0, 0, 0.25], ["Ta", "4c", "1/3", "2/3", 0.25], ["S", "12k", 0.338, 0, 0.1266]], "relaxed_in": "r²SCAN", "starting_structure": "a guess, made by putting other elements into another crystal's structure, and relaxing or resizing it with learned potentials"}, "ground_state": {"method": "r²SCAN", "program": "our DFT code", "energy_above_hull_meV_per_atom": 15, "magnetic_order": "ferromagnetic", "kind_of_order_is_decided_in_this_method": false}, "notes_on_the_results": {"notes": ["Part of Ta 5d lies far down, among the s bands, which pull its lower mark down to −10.0 eV, and can pull its centre too, which comes out at −3.57 eV, so neither is given as a value.", "Within 1.5 eV of the Fermi level the density of states, per eV and atom and averaged over about 0.1 eV, is highest (0.60) at the Fermi level. It stays above half of that from −1.93 to +0.47 eV, which reaches beyond those 1.5 eV. Within 1.5 eV of the Fermi level it is lowest (0.000) at +1.40 eV.", "The remaining notes are on the crystal's structure and ground state.", "The magnetic order is undecided, since the lowest states are too close to rank with confidence. DFT often gives a metal weak moments that the real one lacks, so this one's may not be real."]}, "run_times": {"this_property": ["Our DFT code, r²SCAN single point with density of states, 2 runs (20 atoms, 1,014-point k-mesh for the density of states, spin-polarised): 57 s (147 k-points) and 99 s (605 k-points) on 16 vCPUs (AMD EPYC)."]}}